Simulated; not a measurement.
{"formula": "Rb2Pd(IO3)6", "space_group": "R-3", "property": "orbital make-up of the electronic states", "method": {"name": "r²SCAN, with Löwdin's projections of the states", "program": "our DFT code", "known_error": "In our tests on 61 crystals, our DFT code and VASP agreed within 0.05 eV on a centre and 1 point on a share nine times in ten, but another choice of orbitals often changes a share by 10 to 60% of itself, and typically moves a centre by 0.1 eV, or by 0.3 for an early metal's d and 0.7 for a metal's p."}, "notes": ["Our DFT code projects the states on free atoms' orbitals, made orthogonal by Löwdin's method, and our own script averages over energy, so counts and shares are approximate.", "A shell's centre is the mean energy of the middle 80% of its filled states, over all its element's atoms, and its marks are the means around their 10% and 90% points. Its count includes its share of the bonds, so a formally empty shell has one too.", "What a shell has below the lowest energy that is counted, as in the 2s bands of N, O and F, is left out, so its count can be short.", "Energies are from the valence-band top, and states are counted down to −12 eV, or −17 for Rb 4p. A shell may have gaps between its marks, so its centre is a mean and needn't be a level. Weight in a distant band can pull a mark far out, and the centre too.", "The shares of the highest filled and the lowest empty state are means over any states that are degenerate with them. Those within 0.3 eV can differ, since a flatter band nearby can outweigh that state.", "The rest of the states lies in shells that aren't named, such as most elements' outer s, or in no orbital, as between the atoms. Most metals' empty p shells aren't projected on, so their neighbours' counts and shares take in part of that weight.", "These states are calculated without spin–orbit coupling, which would split I 5p and Rb 4p.", "The remaining notes are on the crystal's structure and ground state.", "In our tests on compounds of Rh, Ir, Pd, Pt or Au with oxygen or a halogen, the gap in r²SCAN was typically 30 to 50% narrower than HSE06's, which may itself be too wide."], "structure": {"cell": {"a": 11.429, "c": 11.481}, "sites": [["Rb", "6c", 0, 0, 0.3318], ["Pd", "3a", 0, 0, 0], ["I", "18f", 0.0233, 0.4137, 0.7735], ["O", "18f", 0.0474, 0.5711, 0.3624], ["O", "18f", 0.0618, 0.535, 0.124], ["O", "18f", 0.0747, 0.915, 0.1059]], "relaxed_in": "r²SCAN", "starting_structure": "a guess, made by putting other elements into another crystal's structure, and relaxing or resizing it with learned potentials"}, "values": {"filled_shells": {"Rb 4p": {"electrons_per_atom": 6.0, "centre_eV": -7.95, "lower_mark_eV": -8.2, "upper_mark_eV": -7.6}, "Pd 4d": {"electrons_per_atom": 7.9, "centre_eV": -3.43, "lower_mark_eV": -6.3, "upper_mark_eV": -0.3}, "I 5p": {"electrons_per_atom": 2.3, "centre_eV": -4.88, "lower_mark_eV": -7.5, "upper_mark_eV": -2.0}, "O 2p": {"electrons_per_atom": 4.9, "centre_eV": -2.22, "lower_mark_eV": -5.7, "upper_mark_eV": -0.4}}, "shares_within_0.3_eV_of_the_valence_band_top_percent": {"O 2p": 77, "Pd 4d": 11, "I 5p": 4, "the rest": 8}, "shares_within_0.3_eV_of_the_conduction_band_bottom_percent": {"O 2p": 47, "Pd 4d": 39, "I 5p": 5, "the rest": 8}, "shares_of_the_highest_filled_state_percent": {"O 2p": 73, "Pd 4d": 11, "I 5p": 5, "the rest": 11}, "shares_of_the_lowest_empty_state_percent": {"O 2p": 46, "Pd 4d": 40, "I 5p": 6, "the rest": 9}}, "ground_state": {"method": "r²SCAN", "program": "our DFT code", "energy_above_hull_meV_per_atom": 0, "magnetic_order": "none"}, "notes_on_the_results": {"notes": ["The highest energy at which Rb 4p holds most of the states is −7.85 eV, and the next band begins 1.00 eV above that."]}, "run_times": {"this_property": ["Our DFT code, r²SCAN single point with density of states (27 atoms, 4×4×4 k-mesh, 8×8×8 k-mesh for the density of states): 67 s on 16 vCPUs (Intel Xeon)."]}}